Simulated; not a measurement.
{"property": "ideal shear strength", "host": "KTaO3", "host_structure": "cubic perovskite", "load": "shear on (1 1 0) along [1 -1 0]", "series": ["Ideal strengths of cubic perovskite KTaO3", "The ideal strength of cubic perovskite crystals in shear on (1 1 0) along [1 -1 0]"], "definition": "The crystal's (1 1 0) planes, whose normal is z, are sheared evenly towards [1 -1 0], which is x, with its atoms and the other five stresses relaxed. The ideal strength is the first peak of the true stress against the engineering strain, along a path that keeps the cell's periodicity and the symmetry that the load leaves. It is an upper bound for a crystal with no defects, and real ones usually fail far below it.", "method": "r²SCAN, PBEsol and RPBE each relaxed the crystal and followed its own path, in VASP 6.6.1 (a patched build), in a cell of 5 atoms with 256 k-points and Gaussian smearing of 0.07 eV. All values are from plane waves to 600 eV and the PAW datasets K_sv_GW, Ta_sv_GW and O_GW_new. Stresses were corrected for the basis's Pulay stress. An optimiser of ours relaxed whatever the load's symmetry leaves free, until what was left should change the stress by about 1% or 0.02 GPa, though a point, even the peak, can be some 6% high where the crystal is about to give way. The highest point was then nudged, within that symmetry, and relaxed again more tightly. A fall of under 2% or 0.03 GPa isn't counted as a peak. The peak is the highest calculated point, so its strain can be off by half a step, and its stress can be about 2% low. HSE06 is a single point at r²SCAN's peak, on 54 k-points. Its stress is the slope of its energy along that path, with r²SCAN's change to the finer mesh added, so it only estimates its own peak. The runs had no spin. r²SCAN's path was tested near its highest stress, and further back if it was unstable there. The test took the phonons by finite displacements (Phonopy), at the 4 wavevectors of a supercell of 20 atoms with 27 k-points, and long waves in every direction from the elastic constants under that stress. It misses instabilities at other wavevectors, and any that has healed by that strain. Wavevectors are in the conventional cell's reciprocal vectors. A long wave's stiffness isn't given where a phonon at Γ is imaginary. Gaps are those on the k-mesh. There is no spin–orbit coupling, zero-point motion or temperature.", "known_errors": "On the cases calculated so far, the main method missed its check against published measurements, most of them taken from abstracts or at second hand: a crystal's lowest limit in shear differed from the stress at an indenter's first pop-in by 38% (1.9 GPa) at the median of 22 crystals, and was the higher in 12, and the order was right in 83% of the pairs whose measurements differ by over 30%. In a sample of cases, a finer k-mesh with less smearing moved most peaks by under 1%, but several metals' by up to 7%. Where a curve pauses, the mesh can also decide whether that pause counts as the first peak, and so change the value severalfold. Single points in a second code, our DFT code, on the same structures gave most peak stresses within 2%, and all over 1 GPa within 6%. Where PBEsol's peak was estimated in the same way as HSE06's, as a test, it missed that functional's own by 1% at the median, but by over 10% in a few cases.", "peak_stress_GPa": {"r2SCAN": 32.4, "PBEsol": 31.2, "RPBE": 25.8, "HSE06": 32.2}, "agreement": "The methods span 6.6 GPa, or 22% of their mean size.", "strain_at_the_peak_percent": {"r2SCAN": 28.0, "PBEsol": 28.0, "RPBE": 28.0}, "how_the_path_ends": {"r2SCAN, PBEsol and RPBE": "The stress passes through a smooth peak."}, "earlier_instability": "In r²SCAN the path is already unstable at its first point, a strain of 1.4%, by a soft phonon at Γ. So the crystal wouldn't follow it.", "peak_stress_over_modulus_under_this_load_r2SCAN": 0.169, "unstrained_crystal": {"space_group": "Pm-3m (221)", "conventional_cell_to_which_the_indices_refer": {"r2SCAN": {"a_ang": 3.99}, "PBEsol": {"a_ang": 3.987}, "RPBE": {"a_ang": 4.055}}, "modulus_under_this_load_from_the_elastic_constants_r2SCAN_GPa": 192, "the_same_from_a_parabola_through_the_path's_first_three_points_r2SCAN_GPa": 192, "structure_r2SCAN": {"cell_ang": [[2.822, 0.0, 2.822], [-2.822, 0.0, 2.822], [0.0, -3.99, 0.0]], "atoms_ang": ["K 0.000 0.000 0.000", "Ta 0.000 -1.995 2.822", "O 0.000 0.000 2.822", "O -1.411 -1.995 1.411", "O 1.411 -1.995 1.411"]}}, "path_r2SCAN": {"columns": ["strain_percent", "stress_GPa", "energy_meV_per_atom", "volume_change_percent", "strain_along_z_percent", "the_Ta–O_bond_that_stretches_most_ang", "gap_eV"], "rows": ["0.0 | 0.0 | 0.0 | 0.0 | 0.0 | 1.995 | 2.62", "1.4 | 2.68 | 1.5 | 0.0 | 0.0 | 2.01 | 2.59", "3.5 | 6.64 | 9.2 | 0.2 | 0.2 | 2.032 | 2.56", "7.0 | 13.0 | 36.5 | 0.7 | 0.7 | 2.074 | 2.48", "10.5 | 18.6 | 80.4 | 1.5 | 1.6 | 2.119 | 2.39", "14.0 | 23.4 | 138.6 | 2.6 | 2.8 | 2.168 | 2.27", "17.5 | 27.1 | 208.8 | 4.0 | 4.3 | 2.22 | 2.14", "21.0 | 29.8 | 287.9 | 5.5 | 6.0 | 2.273 | 1.98", "24.5 | 31.4 | 373.3 | 7.2 | 7.9 | 2.327 | 1.8", "28.0 | 32.4 | 462.2 | 8.8 | 9.9 | 2.381 | 1.59", "31.5 | 32.3 | 552.4 | 10.6 | 12.0 | 2.436 | 1.32", "35.0 | 31.7 | 641.4 | 12.3 | 14.0 | 2.491 | 1.08", "38.5 | 30.7 | 727.5 | 14.0 | 15.9 | 2.545 | 0.81"]}, "tests_of_stability_r2SCAN": {"columns": ["strain_percent", "lowest_phonon"], "rows": ["1.4 | 3.23i THz at Γ", "3.5 | 5.66i THz at Γ", "7.0 | 8.46i THz at Γ", "14.0 | 12.12i THz at Γ", "24.5 | 14.80i THz at Γ"]}, "path_PBEsol_strain_percent_and_stress_GPa": "0.0 0.0; 1.4 2.64; 3.5 6.54; 7.0 12.7; 10.5 18.3; 14.0 22.8; 17.5 26.4; 21.0 29.0; 24.5 30.5; 28.0 31.2; 31.5 31.0; 35.0 30.4", "path_RPBE_strain_percent_and_stress_GPa": "0.0 0.0; 1.4 2.19; 3.5 5.42; 7.0 10.5; 10.5 15.1; 14.0 18.9; 17.5 21.8; 21.0 23.9; 24.5 25.3; 28.0 25.8; 31.5 25.7; 35.0 25.2", "at_the_highest_stress_r2SCAN": {"space_group": "P2/m (10)", "stresses_xx_yy_zz_yz_xz_xy_GPa_tension_positive": [0.01, 0.01, -0.01, 0.0, 32.4, 0.0], "bonds_in_the_cell_with_their_lengths_unstrained_and_here_ang": ["2 Ta–O: 2.00 to 2.38", "2 K–O: 2.82 to 3.20", "4 K–O: 2.82 to 3.09", "2 K–O: 2.82 to 2.82", "2 Ta–O: 2.00 to 1.97", "4 K–O: 2.82 to 2.71", "2 Ta–O: 2.00 to 1.85"], "structure": {"cell_ang": [[3.614, 0.0, 3.1], [-2.034, 0.0, 3.1], [0.0, -3.948, 0.0]], "atoms_ang": ["K 0.000 0.000 0.000", "Ta 0.790 -1.974 3.100", "O 0.790 0.000 3.100", "O -1.017 -1.974 1.550", "O 1.807 -1.974 1.550"]}}, "gaps_there_on_HSE06's_mesh_eV": {"HSE06": 2.49, "r2SCAN": 1.57}, "run_times": ["r²SCAN relaxation of the crystal, in VASP (5 atoms): 130 s on 16 vCPUs (Intel Xeon).", "r²SCAN relaxations along the path, in VASP (5 atoms): 777 s on 16 vCPUs (AMD EPYC).", "HSE06 single point at the peak, in VASP (5 atoms): 1,033 s on 32 vCPUs (AMD EPYC).", "r²SCAN single point at the peak, in VASP (5 atoms): 22 s on 16 vCPUs (Intel Xeon).", "r²SCAN phonons and stiffness of the unstrained crystal, in VASP (20 atoms): 231 s on 32 vCPUs (AMD EPYC).", "r²SCAN phonons and stiffness of the strained crystal, in VASP, 5 runs (20 atoms): 681 to 961 s each on 32 vCPUs (AMD EPYC, Intel Xeon).", "PBEsol relaxation of the crystal, in VASP (5 atoms): 24 s on 16 vCPUs (AMD EPYC).", "PBEsol relaxations along the path, in VASP (5 atoms): 462 s on 16 vCPUs (AMD EPYC).", "RPBE relaxation of the crystal, in VASP (5 atoms): 27 s on 16 vCPUs (Intel Xeon).", "RPBE relaxations along the path, in VASP (5 atoms): 338 s on 16 vCPUs (AMD EPYC)."]}